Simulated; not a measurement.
{"capacitor": "A film of polar (Pca2₁) Hf₀.₅Zr₀.₅O₂ (001), 8 cation planes thick, at the polar bulk's lattice, between O-ended RuO₂(100) electrodes, polarised upwards, with one O vacancy in the outermost layer at the top face", "model": "It's a periodic stack at 0 K, which starts as one domain with abrupt, coherent interfaces, though the search may move their outermost anions. One slab of the electrode joins the film's top to the next image's bottom, which shorts the capacitor. The cell's area is 79.2 Å², each plane has 6 of the film's cations, and the electrodes are strained onto it. The alloy is one ordered arrangement, with the same composition in every layer, so its gap can differ from a random alloy's. Unless a change is named, the film starts stoichiometric, with each face ending in half of a plane of O, one for each outermost cation. Polarisation is counted from the cubic fluorite's, with every O kept between its two planes of cations.", "method": "Plane-wave PAW DFT in VASP 6.6.1 at 520 eV, with 2 irreducible k-points, Gaussian smearing of 0.15 eV and no spin. For each face the learned potential PET-MAD proposed structures, from a basin-hopping search of the registry and the outermost atoms' places, at one orientation of the electrode. Where it found several low ones, they were ranked by three DFT steps each, in a film of 6 cation planes whose middle was held as in the bulk. The whole stack's atoms and its third cell vector were then relaxed in r²SCAN+rVV10, with PET-MAD proposing the steps. Every other method is a single point on that structure. In that relaxed stack PET-MAD tried 18 anions to take. After three DFT steps its best starts had 0.00 eV, 0.62 eV (where the defect left its sort of site), 0.00 eV (from the unrelaxed site), 0.01 eV and 0.09 eV over the one that was relaxed in r²SCAN+rVV10, as a neutral cell. We tried no start in which one of the electrode's own O refills the site. That could be far lower, so the vacancy may be only metastable. The defect repeats every 79 Å² (1.3×10¹⁴ cm⁻²), with its nearest image 5.2 Å away. A defect can trade electrons with the electrodes, and a charged one is then a sheet of charge, which can cost more than a dilute one would. The O goes to O₂ at 0 K, with no zero-point energy or correction of the molecule's binding. Where atoms took each other's sites, the defect is given where it ended. The emptied site is carried with the cation planes beside it. The bands' shifts are those of the electrostatic potential at the cations. A barrier is the distance from the Fermi level to the film's band edge, extrapolated to its outermost cations along the straight line of the electrostatic potential at its middle's atoms, whose slope is the field. In a polar (001) fluorite that line is fitted with a tail from each face, which falls to 31% a plane, so its field is the one that the middle would have without the faces' distortions. r²SCAN+rVV10's edges are those of a crystal that repeats the film's middle, on a Γ-centred mesh and without spin–orbit coupling. A layer's offset is null where it lacks a fifth or more of the bulk's anions. The outermost layer has the O on both sides of the outermost cations.", "known_errors": "These energies have no measured values to be checked against. Faces of nearly the same energy can have very different barriers, and the search can miss a lower one. Between HfO₂, Hf₀.₅Zr₀.₅O₂ and ZrO₂ on one electrode, beyond the usual shift between those films, 30% of the barriers differed by over 0.25 eV (14% of their mean), and the worst by 2.5 eV, which can reverse the change on switching. So such a difference may come from the face that was found, and not from the film or electrode.", "numerical_checks": "The relaxation took 10 DFT points, and left a largest force of 0.029 eV/Å. A single point with spin ended with moments of up to 1.31 µB, on Ru, and an energy 1.277 eV a cell lower.", "doubts": ["In the capacitor that it's compared with, spin moves r²SCAN+rVV10's barriers by up to 0.140 eV (3.0% of its gap), and the voltage across the film from -1.591 to -1.704 V (by 7%)."], "the_film's_bulk": {"lattice": "stress-free", "atoms_in_its_cell": 12, "that_cell's_r²SCAN+rVV10_edges_A": [5.245, 5.035, 5.057], "angles_deg": [90.0, 90.0, 90.0], "gaps_eV": {"r²SCAN+rVV10": 4.59, "PBEsol": 4.03, "LDA": 3.97, "RPBE": 4.14, "TASK": 5.33, "HSE06": 5.75}, "the_polar_phase's_r²SCAN+rVV10_polarisation_across_the_film_uC_per_cm2": 54.7, "its_PBEsol_optical_permittivity": 5.22}, "the_electrodes": {"crystal": "rutile RuO₂", "face": "O-ended RuO₂(100)", "r²SCAN+rVV10_bulk_a_b_c_A": [4.474, 4.474, 3.113], "principal_strains_to_fit_the_film_percent": [-1.3, -4.0], "atomic_planes": 15, "atoms_in_its_first_plane": {"O": 6}}, "energy_to_make_it_eV": {"r²SCAN+rVV10": 2.92, "PBEsol": 2.86, "LDA": 3.32, "RPBE": 2.13, "the_methods_agree_in_sign": "yes", "PBEsol_on_a_finer_k-mesh": 2.84, "r²SCAN+rVV10_with_spin": 3.19}, "without_the_defect": {"outcome": "It stays polar, with 64% of the bulk's polarisation across its middle, though at a face it became distorted.", "r²SCAN+rVV10_barriers_at_the_bottom_and_top_eV": {"for_electrons": [3.73, 2.14], "for_holes": [0.85, 2.44]}, "r²SCAN+rVV10_upward_field_MV_per_cm": -9.0}, "r²SCAN+rVV10_surroundings": {"the_emptied_site": {"height_above_the_bottom_cation_plane_A": 19.0, "its_nearest_atoms_before_A": "Ru 1.85; Hf 1.95; O 2.58; O 2.66; O 2.66; O 2.69; O 2.70; O 2.71", "and_after_A": "Ru 1.99; Hf 2.11; O 2.52; O 2.55; O 2.58; O 2.61; O 2.66; O 2.68"}, "electrons_that_the_electrode's_own_atoms_gain_at_the_bottom_and_top_by_Bader": [0.13, 0.65], "cation_planes_from_the_bottom": {"height_A": [0.0, 2.44, 5.08, 7.61, 10.17, 12.7, 15.27, 17.71], "cations'_offset_above_their_layer's_anions_A": [null, 0.05, 0.16, 0.15, 0.16, 0.15, 0.16, null], "that_offset_in_the_bulk_A": [0.29, 0.29, 0.29, 0.29, 0.29, 0.29, 0.29, 0.29], "states_at_the_Fermi_level_per_eV_and_cation": [0.056, 0.003, 0.0004, 3e-05, 1.1e-05, 0.00011, 0.0018, 0.039], "cations'_mean_Bader_charge_e": [2.65, 2.67, 2.68, 2.67, 2.67, 2.67, 2.66, 2.61], "that_offset_without_the_defect_A": [null, 0.11, 0.19, 0.19, 0.2, 0.19, 0.18, null], "the_defect's_shift_of_the_bands_against_the_Fermi_level_eV": [-0.08, -0.06, -0.05, -0.1, -0.14, -0.19, -0.24, -0.28]}}, "r²SCAN+rVV10_structure": {"formula": "O155Hf24Zr24Ru30", "cell_A": [[5.245, 0.0, 0.0], [0.005, 15.105, 0.0], [-2.078, 1.046, 32.227]], "only_these_atoms_are_printed": "those within 4.5 Å of the defect", "the_emptied_site_x_y_z_A": [4.89, 13.66, 19.0], "atoms_x_y_z_A": "Hf 4.77 14.93 15.45; O 3.05 0.86 15.96; O 0.61 11.31 16.03; O 3.33 11.17 16.36; O 0.61 1.28 16.41; O 0.91 13.72 16.75; O 3.63 13.69 16.82; Hf 4.84 12.14 17.53; Zr 2.20 0.07 17.80; Hf 5.13 2.61 17.98; O 3.61 1.23 18.54; O 1.27 11.39 18.58; O 3.91 11.01 18.96; O 0.78 0.96 19.07; O 2.36 13.73 19.29; Ru 2.48 11.89 20.19; Ru 0.85 14.44 20.39; Ru 4.35 1.73 20.39; O 0.94 12.63 21.12; O 4.43 15.06 21.15; O 0.10 10.08 21.64; O 3.55 12.54 21.65; O 1.85 15.09 21.81; Ru 5.15 11.81 22.55; Ru 3.42 14.29 22.61; O 5.04 13.58 23.44"}, "notes_on_the_results": {"doubts": ["Spin moves one of its differences of energy by 0.28 eV a cell (by 9%), as is shown beside it."]}, "run_times": ["r²SCAN+rVV10 relaxation of the film's bulk crystal in VASP (12 atoms): 974 s on 32 vCPUs (AMD EPYC).", "r²SCAN+rVV10, PBEsol, LDA, RPBE, TASK band edges of the film's bulk crystal in VASP (12 atoms): 110 s on 32 vCPUs (AMD EPYC).", "HSE06 band edges of the film's bulk crystal in VASP (12 atoms): 2,856 s on 32 vCPUs (AMD EPYC).", "r²SCAN+rVV10 Berry phases and PBEsol optical permittivity of the film's bulk crystal in VASP (12 atoms): 1,084 s on 32 vCPUs (AMD EPYC).", "r²SCAN+rVV10 relaxation of an electrode's bulk crystal in VASP (6 atoms): 665 s on 16 vCPUs (AMD EPYC).", "r²SCAN+rVV10 relaxation and single points of a molecule in VASP (2 atoms): 313 s on 16 vCPUs (AMD EPYC).", "search for an interface's structure with the learned potential PET-MAD, 2 runs (162 atoms): 1,015 to 1,305 s each on 32 vCPUs (AMD EPYC).", "first relaxation of a capacitor with the learned potential PET-MAD, 8 runs (198 to 234 atoms): 19 to 27 s each on 8 vCPUs (AMD EPYC, Intel Xeon).", "r²SCAN+rVV10 relaxation of a capacitor in VASP, with steps from PET-MAD, 15 runs (198 to 234 atoms): 2,945 to 11,093 s each on 32 vCPUs (AMD EPYC, Intel Xeon).", "search for a defect's site with the learned potential PET-MAD, 3 runs (234 atoms): 118 to 215 s each on 32 vCPUs (AMD EPYC, Intel Xeon).", "r²SCAN+rVV10 single point of a capacitor in VASP, with Bader charges by critic2, 2 runs (233 to 234 atoms): 2,227 to 2,506 s each on 32 vCPUs (AMD EPYC, Intel Xeon).", "PBEsol, LDA, RPBE single points of a capacitor in VASP, 2 runs (233 to 234 atoms): 1,795 to 1,824 s each on 32 vCPUs (Intel Xeon).", "PBEsol single point of a capacitor in VASP, 2 runs (233 to 234 atoms): 3,520 to 3,593 s each on 32 vCPUs (AMD EPYC).", "r²SCAN+rVV10 single point of a capacitor with spin in VASP, 2 runs (233 to 234 atoms): 2,969 to 4,311 s each on 32 vCPUs (AMD EPYC, Intel Xeon).", "TASK single point of a capacitor in VASP (234 atoms): 2,730 s on 32 vCPUs (AMD EPYC).", "r²SCAN+rVV10 band edges and Berry phase of a crystal that repeats the film's middle in VASP (12 atoms): 71 s on 32 vCPUs (Intel Xeon)."]}